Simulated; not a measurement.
{"material": "amorphous Si₈₉Ta₁₁ oxide", "family": "silicate, aluminate and oxynitride glasses", "design": {"Al": 0, "Mg": 0, "Sr": 0, "La": 0, "Y": 0, "Sc": 0, "Ta": 11, "Ti": 0, "nitrogen": 0}, "nominal_atomic_percent": {"Si": 29.13, "Ta": 3.6, "O": 67.27}, "method": "One small cell of this glass, which a learned potential quenched from the melt. r²SCAN in the DFT code relaxed the atoms without spin, in a cell whose volume the potential had set, and HSE06 was run on the result. A gap lies between a cell's highest filled and lowest empty levels at Γ, so tail and defect states count. The formation energy is from the elements' crystals and O₂ and N₂ molecules, with no correction. The quench is many orders of magnitude faster than any real melt's, and the glass has no hydrogen or pores, so a deposited film may be denser or lighter. This composition may crystallise or unmix when it is really melted.", "check_against_measurements": "None of these values has been checked against measurements.", "atoms_in_the_cell": {"O": 53, "Si": 24, "Ta": 2}, "shows_crystalline_order": false, "formation_energy_ev_per_atom": -2.911, "r2scan_gap_ev": 5.209, "hse06_gap_ev": 6.434, "relaxation": {"converged": true, "steps": 5, "energy_change_ev": -0.12, "largest_force_left_ev_per_angstrom": 0.022}, "structure_from_the_learned_potential": {"cubic_cell_side_angstrom": 10.695, "positions_angstrom": {"O": [[7.581, 4.897, 7.874], [4.628, 1.124, 7.435], [7.235, 6.12, 5.737], [8.987, 2.517, 1.775], [5.436, 10.609, 10.616], [3.268, 7.098, 6.926], [3.626, 2.781, 3.646], [9.55, 7.664, 2.216], [9.897, 8.249, 9.884], [3.872, 3.529, 7.913], [4.563, 9.38, 6.744], [7.676, 1.159, 3.514], [1.002, 7.159, 0.827], [8.239, 7.362, 8.06], [9.39, 7.367, 4.798], [4.267, 0.949, 1.989], [4.032, 0.472, 4.793], [1.73, 2.9, 9.288], [1.483, 7.324, 8.855], [8.365, 3.635, 4.108], [1.624, 2.555, 6.739], [6.405, 2.753, 8.46], [8.02, 0.515, 9.563], [1.143, 8.956, 2.758], [5.155, 7.535, 5.062], [2.544, 0.781, 0.037], [6.447, 3.18, 2.301], [10.08, 0.342, 7.662], [2.283, 0.049, 6.744], [8.092, 6.506, 10.655], [0.192, 3.445, 3.362], [5.354, 5.183, 4.035], [7.677, 10.453, 1.331], [10.353, 5.66, 9.739], [7.22, 8.832, 10.01], [7.177, 6.954, 3.305], [10.627, 1.104, 10.016], [1.931, 0.729, 3.156], [4.522, 2.161, 10.053], [10.099, 2.201, 5.497], [0.816, 6.506, 3.563], [0.383, 10.401, 4.935], [9.007, 2.567, 8.312], [8.12, 9.344, 3.672], [0.801, 7.023, 6.261], [1.791, 5.03, 7.656], [4.007, 4.769, 1.368], [10.018, 0.142, 2.586], [5.734, 7.039, 7.603], [9.843, 4.842, 1.382], [10.283, 4.926, 5.395], [8.166, 3.984, 10.217], [0.906, 2.75, 1.019]], "Si": [[10.38, 3.369, 1.845], [4.183, 0.911, 0.341], [9.088, 5.224, 10.695], [7.769, 3.545, 8.7], [8.549, 7.806, 3.49], [0.004, 6.439, 5.0], [3.869, 0.109, 6.404], [8.352, 7.766, 9.64], [4.857, 2.366, 8.465], [2.24, 3.519, 7.886], [9.397, 1.113, 8.949], [0.384, 7.116, 10.01], [9.913, 3.555, 4.66], [7.195, 6.353, 7.331], [7.058, 10.328, 10.556], [0.488, 7.533, 2.325], [0.691, 10.394, 3.344], [7.84, 2.652, 2.923], [1.834, 6.613, 7.432], [6.228, 6.45, 4.523], [4.671, 7.785, 6.603], [1.316, 1.849, 10.432], [8.403, 10.622, 2.749], [3.464, 1.169, 3.417]], "Ta": [[0.584, 0.946, 6.36], [4.774, 3.983, 2.715]]}}, "structure_relaxed_by_dft": {"cubic_cell_side_angstrom": 10.695, "positions_angstrom": {"O": [[7.515, 4.882, 7.885], [4.58, 1.124, 7.452], [7.268, 6.168, 5.757], [9.021, 2.509, 1.764], [5.422, 10.617, 10.614], [3.29, 7.053, 6.94], [3.594, 2.765, 3.675], [9.556, 7.7, 2.219], [9.896, 8.262, 9.881], [3.863, 3.542, 7.915], [4.533, 9.378, 6.782], [7.698, 1.175, 3.498], [1.008, 7.183, 0.81], [8.252, 7.332, 8.091], [9.426, 7.398, 4.789], [4.265, 0.976, 1.992], [4.01, 0.448, 4.796], [1.72, 2.835, 9.249], [1.483, 7.33, 8.835], [8.394, 3.653, 4.067], [1.643, 2.535, 6.703], [6.378, 2.718, 8.515], [8.0, 0.508, 9.544], [1.151, 8.955, 2.769], [5.173, 7.567, 5.092], [2.519, 0.738, 0.059], [6.472, 3.177, 2.261], [10.084, 0.342, 7.664], [2.256, 0.035, 6.732], [8.104, 6.503, 10.674], [0.222, 3.456, 3.352], [5.391, 5.215, 4.076], [7.683, 10.456, 1.313], [10.346, 5.685, 9.725], [7.207, 8.818, 10.006], [7.195, 6.984, 3.329], [10.588, 1.106, 10.021], [1.92, 0.733, 3.146], [4.459, 2.159, 10.064], [10.102, 2.223, 5.5], [0.81, 6.499, 3.528], [0.343, 10.414, 4.91], [8.973, 2.557, 8.294], [8.132, 9.369, 3.679], [0.844, 7.029, 6.232], [1.75, 5.003, 7.651], [4.073, 4.708, 1.454], [10.027, 0.13, 2.549], [5.743, 7.063, 7.624], [9.861, 4.841, 1.367], [10.291, 4.943, 5.385], [8.192, 3.974, 10.211], [0.927, 2.741, 0.999]], "Si": [[10.405, 3.371, 1.831], [4.157, 0.904, 0.349], [9.098, 5.224, 10.683], [7.74, 3.534, 8.714], [8.563, 7.834, 3.496], [0.027, 6.451, 4.978], [3.845, 0.099, 6.416], [8.357, 7.759, 9.658], [4.817, 2.363, 8.482], [2.235, 3.491, 7.861], [9.377, 1.112, 8.939], [0.385, 7.13, 9.995], [9.931, 3.568, 4.639], [7.188, 6.363, 7.353], [7.039, 10.321, 10.546], [0.49, 7.544, 2.305], [0.687, 10.396, 3.324], [7.86, 2.662, 2.893], [1.841, 6.594, 7.428], [6.249, 6.492, 4.547], [4.673, 7.785, 6.628], [1.305, 1.816, 10.42], [8.413, 10.637, 2.734], [3.451, 1.171, 3.43]], "Ta": [[0.578, 0.94, 6.345], [4.82, 3.953, 2.81]]}}, "run_times": ["a learned potential's quench at 7 K/ps in LAMMPS, 4 melts to a run, 4 runs (400 to 401 atoms): 3,723 to 3,883 s each on 4 vCPUs (AMD EPYC).", "a learned potential's quench of 6 small cells in LAMMPS (79 atoms): 171 s on 4 vCPUs (AMD EPYC).", "r²SCAN relaxation, 6 runs (79 to 83 atoms): 18 to 37 s each on 16 vCPUs (AMD EPYC, Intel Xeon).", "r²SCAN single point, 6 runs (79 to 83 atoms): 6 to 11 s each on 16 vCPUs (AMD EPYC, Intel Xeon).", "HSE06 single point, 6 runs (79 to 83 atoms): 13 to 21 s each on 16 vCPUs (AMD EPYC, Intel Xeon)."]}